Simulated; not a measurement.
{"formula": "Ba2Cu3InGe4", "space_group": "P-4m2", "property": "orbital make-up of the electronic states", "method": {"name": "r²SCAN, with Löwdin's projections of the states", "program": "our DFT code", "known_error": "In our tests on 61 crystals, our DFT code and VASP agreed within 0.05 eV on a centre and 1 point on a share nine times in ten, but another choice of orbitals often changes a share by 10 to 60% of itself, and typically moves a centre by 0.1 eV, or by 0.3 for an early metal's d and 0.7 for a metal's p."}, "notes": ["Our DFT code projects the states on free atoms' orbitals, made orthogonal by Löwdin's method, and our own script averages over energy, so counts and shares are approximate.", "A shell's centre is the mean energy of the middle 80% of its filled states, over all its element's atoms, and its marks are the means around their 10% and 90% points. Its count includes its share of the bonds, so a formally empty shell has one too.", "Energies are from the Fermi level, and states are counted down to −12 eV, or −17 for Ba 5p, In 5s, In 5p, Ge 4s and Ge 4p. A shell may have gaps between its marks, so its centre is a mean and needn't be a level. Weight in a distant band can pull a mark far out, and the centre too.", "Densities of states are of both spins, and are converged to about 5%, except beside narrow peaks and in dips. Those at the Fermi level are averaged over about 0.1 eV, so beside a steep edge they take in its tail.", "The rest of the states lies in shells that aren't named, such as most elements' outer s, or in no orbital, as between the atoms. Most metals' empty p shells aren't projected on, so their neighbours' counts and shares take in part of that weight.", "The empty d shell of Ba is projected on for the shares, and not for the counts.", "The d shell of Ba is wide enough to take in part of the neighbours' states, so its weight at the Fermi level can be too high.", "These states are calculated without spin–orbit coupling, which would split Ba 5p and In 5p."], "structure": {"cell": {"a": 4.416, "c": 10.884}, "sites": [["Ba", "2g", 0, 0.5, 0.2606], ["Cu", "1a", 0, 0, 0], ["Cu", "2g", 0, 0.5, 0.6161], ["In", "1b", 0.5, 0.5, 0], ["Ge", "1c", 0.5, 0.5, 0.5], ["Ge", "1d", 0, 0, 0.5], ["Ge", "2g", 0, 0.5, 0.8545]], "relaxed_in": "r²SCAN", "starting_structure": "a guess, made by putting other elements into a known structure and scaling its cell"}, "values": {"filled_shells": {"Ba 5p": {"electrons_per_atom": 6.0, "centre_eV": -13.23, "lower_mark_eV": -13.5, "upper_mark_eV": -11.6}, "Cu 3d": {"electrons_per_atom": 9.7, "centre_eV": -3.0, "lower_mark_eV": -3.8, "upper_mark_eV": -2.1}, "In 5s": {"electrons_per_atom": 1.1, "centre_eV": -6.34, "lower_mark_eV": -9.9, "upper_mark_eV": -2.8}, "In 5p": {"electrons_per_atom": 2.2, "centre_eV": -4.1, "lower_mark_eV": -9.7, "upper_mark_eV": -1.0}, "Ge 4s": {"electrons_per_atom": 1.6, "centre_eV": -8.17, "lower_mark_eV": -10.4, "upper_mark_eV": -3.0}, "Ge 4p": {"electrons_per_atom": 3.3, "centre_eV": -2.53, "lower_mark_eV": -6.5, "upper_mark_eV": -0.5}}, "states_at_the_fermi_level_per_eV_per_atom": 0.34, "mean_states_per_eV_per_atom_in_ranges_from_the_fermi_level": {"−1.5 to 0 eV": 0.53, "−0.3 to 0 eV": 0.41, "0 to 0.3 eV": 0.34, "0 to 1.5 eV": 0.23}, "shares_at_the_fermi_level_percent": {"Ge 4p": 55, "Ba 5d": 18, "Cu 3d": 13, "Ge 4s": 3, "In 5p": 3, "In 5s": 1, "the rest": 7}, "states_at_the_fermi_level_per_eV_per_atom_of_its_element": {"Ba 5d": 0.31, "Cu 3d": 0.15, "In 5s": 0.03, "In 5p": 0.1, "Ge 4s": 0.03, "Ge 4p": 0.47}}, "ground_state": {"method": "r²SCAN", "program": "our DFT code", "energy_above_hull_meV_per_atom": 58, "magnetic_order": "none"}, "notes_on_the_results": {"notes": ["Within 1.5 eV of the Fermi level the density of states, per eV and atom and averaged over about 0.1 eV, is highest (0.67) at −1.45 eV. Within 1.5 eV of the Fermi level it is lowest (0.12) at +1.45 eV."]}, "run_times": {"this_property": ["Our DFT code, r²SCAN single point with density of states, 2 runs (10 atoms, 256 k-points, 1,350-point k-mesh for the density of states): 39 to 40 s each on 16 vCPUs (AMD EPYC).", "Of these, the runs added for the analysis of the shells (methods run: r²SCAN) used 10 vCPU-minutes.", "Of these, the runs added for the analysis of the Fermi level (methods run: r²SCAN) used 11 vCPU-minutes.", "A calculation may also rest on runs that weren't added for it."]}}